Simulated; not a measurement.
{"material": "F-43m AlSb(110) on P-4m2 CdZnTe₂(112) [zincblende (110)]", "family": "junctions of semiconductors and insulators", "design": {"substrate": "CdZnTe2", "film": "AlSb", "fit": 1}, "method": "One abrupt interface between two stoichiometric slabs in vacuum, at 0 K, with the film strained to the substrate. Indices are on the axes of each space group's standard setting. Each crystal was relaxed beforehand in r²SCAN+rVV10 in VASP. The learned potential PET-MAD ranked its faces and endings, and with D3 chose the arrangement, and but for magnetic metals and some other magnets set the film's thinning and inner displacements and each slab's far face, which DFT holds as they are. r²SCAN+rVV10 in our DFT code (PAW, 480 eV, dipole correction) relaxed up to 6 Å on each side of the interface, and the same atoms of each slab alone, for up to three pairs of endings. The values are those of the pair with the highest work of separation less the cost of its two cuts, which is the potential's less what the bare slabs gain in DFT. Band edges are those of the unstrained bulk crystals in HSE06, plus any spin–orbit shift from r²SCAN in VASP, lined up by the atoms' potentials in each slab's middle, and followed to the interface along any field there.", "check_against_measurements": {"summary": "The valence offsets were compared with published measurements on 103 pairs, whatever face was measured, and the conduction offsets on 40, many of them derived from measured gaps. They were 0.91 and 0.93 eV off (root mean square). Half of the valence offsets were within 0.38 eV, but 19 missed by over 1 eV, and the worst by 3.9 eV. Sorted afterwards, those with a face that is said to be made neutral by a partly filled plane, or with a warning of a field, did no better than predicting no change, and those with a gap of over 6 eV were about 1.2 eV off. The work and the dipole are unchecked. About a fifth of the library was added after this comparison: most of its magnets, ordered alloys and semimetals, every crystal of over 24 atoms, and those with Pr, Nd or a noble gas.", "properties": {"valence offset": {"bar": "missed, with a mean error in a change of 0.92 eV, against a bar of 0.35 and 1.76 for predicting no change", "least_change_taken_as_resolved": "0.95 eV"}, "conduction offset": {"bar": "missed, with a mean error in a change of 0.70 eV, against a bar of 0.35 and 1.42 for predicting no change", "least_change_taken_as_resolved": "0.95 eV"}}}, "known_limit": "Our DFT code often warns that a k-mesh, which is shifted off Γ, lacks the crystal's symmetry. For 107 bulk crystals with that warning, the HSE06 gaps were within 0.1 eV of VASP's. Its effect on the slabs is untested.", "warnings": ["CdZnTe₂ is a small ordered cell, which stands for a crystal whose mixed atoms are usually disordered. Its gap and band edges may differ from a random one's by a few tenths of an eV.", "Nothing tests how far the two crystals would react in time, or whether this interface could be grown. Other faces, endings or oxygen contents can give very different values."], "substrate": {"formula": "CdZnTe2", "space_group": "P-4m2", "lattice_lengths_A": [4.431, 4.431, 6.381], "face": "(112)", "cells_in_the_ending": 1, "outer_planes_before_relaxing": "CdZnTe₂, CdZnTe₂ at 2.3 Å", "on_the_relaxed_bare_face": "each element's outermost atom lies at a depth of 0.0 Å for Te, 0.9 Å for Cd and 0.9 Å for Zn", "hse06_gap_eV": 1.53, "r2scan_rvv10_gap_without_spin_orbit_coupling_eV": 1.36, "spin_orbit_coupling_included": true, "bare_ionisation_energy_eV": 5.37, "bare_electron_affinity_eV": 3.84}, "film": {"formula": "AlSb", "space_group": "F-43m", "lattice_lengths_A": [6.165, 6.165, 6.165], "face": "(110)", "cells_in_the_ending": 1, "outer_planes_before_relaxing": "AlSb, AlSb at 2.2 Å", "on_the_relaxed_bare_face": "each element's outermost atom lies at a depth of 0.0 Å for Sb and 0.8 Å for Al", "note": "The lattice lengths are the unstrained crystal's, and the bare levels the strained film's.", "hse06_gap_eV": 1.55, "r2scan_rvv10_gap_without_spin_orbit_coupling_eV": 1.45, "spin_orbit_coupling_included": true, "bare_ionisation_energy_eV": 5.17, "bare_electron_affinity_eV": 3.62}, "fit": "2 cells of AlSb(110) on 1 of CdZnTe₂(112), with [001] along [1-10], in 56.0 Å² and 84 atoms; the film is strained by +2.6% and +1.6% in the plane and −1.1% along its normal", "values": {"valence_offset_eV": 0.3, "conduction_offset_eV": 0.32, "work_of_separation_J_per_m2": 1.13, "shortest_distance_across_A": 2.62, "interface_dipole_eV": 0.1, "alignment": "staggered (type II), with the lower conduction edge in CdZnTe₂ and the higher valence edge in AlSb"}, "standard_errors": {}, "definitions": {"valence_offset_eV": "The film's valence edge less the substrate's.", "conduction_offset_eV": "The film's conduction edge less the substrate's.", "work_of_separation_J_per_m2": "The energy to part the interface into two relaxed slabs, with the film still strained.", "shortest_distance_across_A": "The shortest distance between an atom of the substrate and one of the film.", "interface_dipole_eV": "How far joining raises the film's levels against the substrate's, from where a common vacuum level puts them."}, "search": ["the learned potential PET-MAD, with D3's dispersion, relaxed 32 placings, and has a work of separation of 1.17 J/m² for this one", "CdZnTe₂ ends, before relaxing and in one cell of its face, in CdZnTe₂, CdZnTe₂ at 2.3 Å", "AlSb ends, before relaxing and in one cell of its face, in AlSb, AlSb at 2.2 Å", "CdZnTe₂'s indices are on its ordered cell's axes, and its (112) is the (110) face of its parent zincblende"], "other_endings": [], "bonding": "shortest distance across 2.62 Å (Sb–Zn, the film's atom first); contacts within 1.17 times their covalent radii and 0.7 Å of both atoms' shortest: Sb–Zn 1.8 per nm² at 2.62 Å, Al–Te 3.6 per nm² at 2.67–2.68 Å, Sb–Cd 1.8 per nm² at 2.75 Å", "structure": {"cell_A": [[6.266, 0.0, 0.0], [0.0, 8.943, 0.0], [0.0, 0.0, 57.6]], "symbols": "Te Cd Zn Te Te Cd Zn Te Te Cd Zn Te Te Cd Zn Te Te Cd Zn Te Te Cd Zn Te Te Cd Zn Te Te Cd Zn Te Te Cd Zn Te Te Cd Zn Te Al Sb Al Sb Al Sb Al Sb Al Sb Al Sb Al Sb Al Sb Al Sb Al Sb Al Sb Al Sb Al Sb Al Sb Al Sb Al Sb Al Sb Al Sb Al Sb Al Sb Al Sb Al Sb", "substrate_atoms": 40, "positions_from_the_learned_potential_A": [[1.54, 8.49, 6.66], [2.68, 1.92, 7.48], [2.69, 6.33, 7.51], [1.32, 4.25, 6.83], [4.73, 6.3, 9.11], [0.09, 8.62, 9.07], [0.02, 4.15, 9.11], [4.75, 2.0, 9.3], [1.56, 4.1, 11.29], [3.13, 6.42, 11.4], [3.13, 1.95, 11.4], [1.57, 8.75, 11.5], [4.7, 1.9, 13.55], [0.0, 4.23, 13.64], [0.0, 8.7, 13.64], [4.7, 6.56, 13.73], [1.57, 8.65, 15.78], [3.13, 2.03, 15.87], [3.13, 6.5, 15.87], [1.57, 4.36, 15.97], [4.7, 6.45, 18.02], [0.0, 8.78, 18.11], [0.0, 4.31, 18.11], [4.7, 2.17, 18.2], [1.57, 4.26, 20.25], [3.13, 6.59, 20.35], [3.13, 2.11, 20.35], [1.57, 8.92, 20.44], [4.69, 2.06, 22.49], [6.26, 4.39, 22.57], [6.25, 8.86, 22.56], [4.7, 6.72, 22.68], [1.54, 8.8, 24.7], [3.11, 2.18, 24.81], [3.11, 6.67, 24.8], [1.56, 4.53, 24.89], [4.67, 6.61, 26.99], [0.11, 8.88, 27.13], [0.09, 4.51, 27.12], [4.79, 2.32, 27.08], [2.85, 2.24, 50.17], [1.61, 4.48, 50.94], [0.2, 4.48, 48.66], [4.94, 2.24, 48.56], [3.29, 2.24, 46.42], [1.74, 4.47, 46.44], [0.16, 4.46, 44.27], [4.9, 2.22, 44.28], [3.3, 2.22, 42.12], [1.76, 4.46, 42.12], [0.16, 4.46, 39.97], [4.9, 2.22, 39.97], [3.3, 2.22, 37.81], [1.76, 4.46, 37.81], [0.16, 4.46, 35.66], [4.9, 2.22, 35.66], [3.3, 2.22, 33.5], [1.78, 4.47, 33.52], [0.17, 4.46, 31.38], [4.91, 2.23, 31.36], [3.25, 2.27, 29.26], [1.69, 4.47, 29.2], [2.85, 6.72, 50.17], [1.61, 0.01, 50.94], [0.2, 0.01, 48.66], [4.94, 6.71, 48.56], [3.29, 6.71, 46.42], [1.74, 8.94, 46.44], [0.16, 8.93, 44.27], [4.9, 6.7, 44.28], [3.3, 6.7, 42.12], [1.76, 8.93, 42.12], [0.16, 8.93, 39.97], [4.9, 6.7, 39.97], [3.3, 6.7, 37.81], [1.76, 8.93, 37.81], [0.16, 8.93, 35.66], [4.9, 6.7, 35.66], [3.31, 6.71, 33.49], [1.77, 8.93, 33.52], [0.18, 8.94, 31.37], [4.92, 6.7, 31.34], [3.24, 6.66, 29.26], [1.83, 8.94, 29.28]], "relaxed_positions_A": [[1.54, 8.49, 6.66], [2.68, 1.92, 7.48], [2.69, 6.33, 7.51], [1.32, 4.25, 6.83], [4.73, 6.3, 9.11], [0.09, 8.62, 9.07], [0.02, 4.15, 9.11], [4.75, 2.0, 9.3], [1.56, 4.1, 11.29], [3.13, 6.42, 11.4], [3.13, 1.95, 11.4], [1.57, 8.75, 11.5], [4.7, 1.9, 13.55], [0.0, 4.23, 13.64], [0.0, 8.7, 13.64], [4.7, 6.56, 13.73], [1.57, 8.65, 15.78], [3.13, 2.03, 15.87], [3.13, 6.5, 15.87], [1.57, 4.36, 15.97], [4.7, 6.45, 18.02], [0.0, 8.78, 18.11], [0.0, 4.31, 18.11], [4.7, 2.17, 18.2], [1.57, 4.26, 20.25], [3.13, 6.59, 20.35], [3.13, 2.11, 20.35], [1.57, 8.92, 20.44], [4.69, 2.06, 22.49], [6.26, 4.38, 22.57], [6.25, 8.86, 22.56], [4.7, 6.72, 22.68], [1.54, 8.8, 24.71], [3.1, 2.18, 24.82], [3.11, 6.67, 24.8], [1.56, 4.53, 24.89], [4.67, 6.6, 26.99], [0.09, 8.88, 27.13], [0.1, 4.51, 27.12], [4.8, 2.32, 27.07], [2.86, 2.25, 50.19], [1.62, 4.48, 50.95], [0.21, 4.48, 48.68], [4.95, 2.25, 48.57], [3.3, 2.24, 46.44], [1.76, 4.48, 46.46], [0.18, 4.47, 44.29], [4.91, 2.23, 44.29], [3.31, 2.23, 42.14], [1.78, 4.46, 42.14], [0.18, 4.47, 39.98], [4.91, 2.23, 39.98], [3.31, 2.23, 37.83], [1.78, 4.46, 37.83], [0.18, 4.47, 35.67], [4.91, 2.23, 35.67], [3.31, 2.23, 33.52], [1.79, 4.47, 33.53], [0.18, 4.46, 31.38], [4.92, 2.24, 31.36], [3.26, 2.27, 29.26], [1.7, 4.47, 29.19], [2.86, 6.72, 50.19], [1.62, 0.01, 50.95], [0.21, 0.01, 48.68], [4.95, 6.72, 48.57], [3.3, 6.71, 46.44], [1.76, 8.95, 46.46], [0.18, 8.94, 44.29], [4.91, 6.7, 44.29], [3.31, 6.7, 42.14], [1.78, 8.94, 42.14], [0.18, 8.94, 39.98], [4.91, 6.7, 39.98], [3.31, 6.7, 37.83], [1.78, 8.94, 37.83], [0.18, 8.94, 35.67], [4.91, 6.7, 35.67], [3.32, 6.7, 33.51], [1.77, 8.94, 33.53], [0.19, 8.94, 31.37], [4.93, 6.7, 31.35], [3.25, 6.66, 29.26], [1.83, 8.94, 29.26]], "largest_force_eV_per_A": 0.008}, "run_times": ["structure search with the learned potential PET-MAD and D3 (84 atoms): 272 s on 16 vCPUs (AMD EPYC).", "r²SCAN+rVV10 potentials and edges of a bulk crystal in our DFT code, 2 runs (2 to 4 atoms): 5 to 8 s each on 16 vCPUs (AMD EPYC).", "HSE06 band edges of a bulk crystal in our DFT code, 2 runs (2 to 4 atoms): 8 to 15 s each on 16 vCPUs (AMD EPYC).", "r²SCAN+rVV10 relaxation of a slab in our DFT code, 3 runs (40 to 84 atoms): 32 to 161 s each on 16 vCPUs (AMD EPYC).", "r²SCAN+rVV10 single point of a slab in our DFT code, 3 runs (40 to 84 atoms): 28 to 147 s each on 16 vCPUs (AMD EPYC)."]}